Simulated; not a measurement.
{"reaction": "Ti(N(CH3)2)2Cl2 + SiH3N(CH3)2 → Ti(N(CH3)2)3Cl + SiH3Cl", "what": "Exchange of ligands in the gas: Cl on Ti changes places with N(CH3)2 on the Si of SiH3N(CH3)2.", "about": "One reaction of two uncharged molecules in the gas. The first is a precursor for atomic layer or chemical vapour deposition, a fragment of one or the product of its earlier exchanges, and the other a co-reactant, etchant, by-product or radical that it may meet. Such reactions run where doses overlap, and are only analogues of those on a surface. The reaction was listed by rule, so the same pair may react faster in another way, and its molecules may never have been made. Each is taken as a monomer, though some, such as BH3 and many of Al's, dimerise. Formulas show which atoms are joined, and no multiple bonds.", "method": {"program": "PySCF 2.15.1, in Gaussian basis sets with density fitting. Elements beyond Kr have scalar-relativistic core potentials, and lighter ones no relativity.", "search": "The learned potential OrbMol-v2 searched each molecule's shapes, conformers and spins. It sought the path from random guesses with the bonds half made, and by drawing the free molecules together, and followed each saddle down on both sides. Isomers of one complex are taken to interconvert freely.", "structures": "The lowest few forms of each molecule and the lowest path's saddles were relaxed in ωB97X-D3(BJ), in def2-TZVP with def2-SVP on C and H. So were that path's intermediates, and the reactants' complex and the deepest one where the potential binds them by over 34 kJ/mol, in one whole spin. That functional also gave the harmonic vibrations (by finite differences), the dipoles, the Mayer bond orders and the Hirshfeld charges, whose free atoms are spherical, spin-restricted Hartree–Fock ones.", "energies": "Single points on those structures in def2-TZVPD, with no counterpoise correction. ωB97M-V is the main method, and each molecule has the spin that is lowest in it. Open shells are unrestricted, and so is a singlet saddle, pair's complex or molecule with a partly filled d shell, where ωB97X-D3(BJ) finds that lower. Those states were tested for stability only in that functional, from which the others start. The d⁰ molecules of Cr, Ru and Os were tested too, unless a doubt says otherwise, but are taken as open shells only where all four functionals prefer that by 8 kJ/mol or more, since exact exchange favours it. Other singlet molecules are restricted and untested. r²SCAN has no exact exchange, and usually puts barriers too low. Spin–orbit coupling is left out, but for the levels of free O, OH and halogen atoms, which are from separate first-order PBE0 runs in our DFT code.", "thermal_terms": "Ideal gases at 1 bar, of rigid rotors with unscaled harmonic vibrations, each in one conformer. The entropy of modes under about 100 cm⁻¹ is damped by Grimme's formula. All the methods share these terms.", "rates": "Transition-state theory from the free reactants over each saddle, with Eckart's tunnelling. That is in series with their meeting, as hard spheres 5 Å across, and with the products' parting, by detailed balance with such a meeting (or for a single product, with its falling apart at kT/h). They're forward rates, in the limit of high pressure, with any complex in a steady state. An error of 10 kJ/mol changes one eightfold at 300 °C. The shared entropies' error can be tenfold too, and isn't in the spread."}, "known_errors": ["Against measurements on small molecules, ωB97M-V missed three of our five marks. Its reaction enthalpies are off by 7 kJ/mol on average (8%) in 27 cases with no transition metal, which passed, and by 20 (24%) in 14 with one, which missed. Its 16 rates of abstraction are off threefold on average, which passed. Its 12 other rates are off twentyfold, and their changes between like cases by 106%, which missed. The worst are its only two of transition metals: Ti(NMe2)4 with NH3 is ten million times too slow, for no known reason, and Fe(CO)4 with H2, which changes spin, 20,000 times too fast. Its 20 activation energies are off by 7 kJ/mol (42%), which missed. In that order CCSD(T), which lacks that Ti case, is off by 6%, 16%, elevenfold, eightfold and 21%. Four more cases have no calculated rate. Nearly all the rates are of silanes and germanes, and none is of Mo, W, Ru, Rh or Ir, nor of an exchange between centres, a silylation, an addition to an oxo or a transfer of O.", "In 47 random cases with a rate, most of them small, a separate search from other random starts gave one over ten times higher in 1 (2%), by 300,000 times, and over ten times lower in 2.", "DFT refines only the potential's lowest saddle for a stage, unless that fails. "], "molecules": {"Ti(N(CH3)2)2Cl2": {"spin": "singlet", "reacting_bonds": ["Ti–Cl 2.23 Å, order 1.03"], "dipole_D": 4.69, "symmetry_number": 1}, "SiH3N(CH3)2": {"spin": "singlet", "reacting_bonds": ["Si–N 1.72 Å, order 1.11"], "charges_e": ["Si +0.34"], "dipole_D": 1.06, "symmetry_number": 1}, "Ti(N(CH3)2)3Cl": {"spin": "singlet", "reacting_bonds": ["Ti–N 1.86 Å, order 1.06"], "dipole_D": 3.66, "symmetry_number": 3}, "SiH3Cl": {"spin": "singlet", "reacting_bonds": ["Si–Cl 2.05 Å, order 1.13"], "charges_e": ["Si +0.34"], "dipole_D": 1.34, "symmetry_number": 3}}, "reaction_enthalpy_at_298_K_kJ_mol": {"ωB97M-V": 27.8, "PW6B95-D3(BJ)": 28.4, "PBE0-D3(BJ)": 27.4, "r²SCAN-D4": 27.5, "range": "1.0 kJ/mol, 4% of their mean size", "signs": "agree"}, "of_which_zero_point_kJ_mol": -2.0, "reaction_entropy_at_298_K_J_mol_K": -31.6, "ωB97M-V_reaction_free_energy_at_1_bar_kJ_mol": {"100 °C": 39.8, "200 °C": 43.2, "300 °C": 46.7, "400 °C": 50.2}, "paths": [{"whole_spin": "singlet", "tries": 184, "path": "The lowest found. A lower one may exist.", "stages": [{"saddle_between": "the reactants' complex and the products' complex, by descents on the potential, whose saddle is like this one", "imaginary_mode_cm-1": "151i", "enthalpy_over_the_free_reactants_at_298_K_kJ_mol": {"ωB97M-V": 51.7, "PW6B95-D3(BJ)": 47.5, "PBE0-D3(BJ)": 49.7, "r²SCAN-D4": 55.8, "range": "8.3 kJ/mol, 16% of their mean size", "signs": "agree"}, "of_which_zero_point_kJ_mol": 9.3, "entropy_at_298_K_J_mol_K": -226.2, "parting": ["Ti–Cl 2.59 Å, order 0.47", "Si–N 1.95 Å, order 0.67"], "forming": ["Ti–N 2.11 Å, order 0.54", "Si–Cl 2.29 Å, order 0.68"], "charge_on_the_first_reactants_atoms_e": 0.02, "structure_Å": "Ti 0.00 0.00 0.00; C -2.15 -1.53 -1.05; H -2.17 -1.74 0.03; H -2.10 -2.49 -1.59; H -3.09 -1.01 -1.31; N -1.00 -0.69 -1.38; C -0.90 -0.37 -2.79; H -0.76 -1.29 -3.39; H -0.04 0.28 -2.98; H -1.80 0.14 -3.14; C 2.79 -0.28 0.50; H 3.60 0.34 0.07; H 3.23 -1.24 0.82; H 2.41 0.21 1.40; N 1.73 -0.51 -0.47; C 2.21 -1.26 -1.62; H 2.67 -2.21 -1.31; H 2.97 -0.68 -2.19; H 1.38 -1.50 -2.30; Cl -2.08 1.27 0.88; Cl -0.10 -1.13 1.97; C 0.83 2.61 1.07; H 0.78 3.71 1.06; H 0.22 2.24 1.90; H 1.87 2.31 1.23; N 0.32 2.08 -0.22; C 1.25 2.47 -1.29; H 2.26 2.10 -1.07; H 0.92 2.05 -2.25; H 1.28 3.57 -1.38; Si -1.42 2.87 -0.62; H -0.72 4.21 -0.59; H -1.46 2.31 -1.99; H -2.81 3.40 -0.42"}], "lowest_complexes_found": [{"what": "the reactants' complex", "enthalpy_over_the_free_reactants_at_298_K_kJ_mol": {"ωB97M-V": -33.4, "PW6B95-D3(BJ)": -33.9, "PBE0-D3(BJ)": -28.1, "r²SCAN-D4": -24.1, "range": "9.8 kJ/mol, 33% of their mean size", "signs": "agree"}, "entropy_at_298_K_J_mol_K": -213.5, "parting": ["Ti–Cl 2.31 Å, order 0.93", "Si–N 1.78 Å, order 0.88"], "forming": ["Ti–N 2.44 Å, order 0.25", "Si–Cl 3.11 Å, order 0.08"], "charge_on_the_first_reactants_atoms_e": -0.09}]}], "rates": {"°C": [100, 200, 300, 400], "log10_rate_constant_cm3_per_molecule_and_s": {"ωB97M-V": [-25.4, -23.7, -22.5, -21.7], "PW6B95-D3(BJ)": [-24.9, -23.2, -22.2, -21.4], "PBE0-D3(BJ)": [-25.2, -23.5, -22.3, -21.5], "r²SCAN-D4": [-26.0, -24.2, -22.9, -22.0], "range": [1.1, 1.0, 0.7, 0.6]}, "ωB97M-V_log10_chance_per_collision": [-15.9, -14.2, -13.1, -12.3], "ωB97M-V_limited_at_300_°C_by": "a saddle", "ωB97M-V_tunnelling_factor_at_the_highest_saddle": [1.0, 1.0, 1.0, 1.0]}, "run_times": ["search over shapes, conformers and spins, with the learned potential OrbMol-v2, 3 runs (5 to 21 atoms): 12 to 84 s each on 4 vCPUs (AMD EPYC).", "ωB97X-D3(BJ) relaxations and vibrations, and single points in four functionals, in PySCF (21 atoms): 2,539 s on 8 vCPUs (AMD EPYC).", "ωB97X-D3(BJ) relaxations and vibrations, and single points in four functionals, in PySCF, 2 runs (5 to 13 atoms): 37 to 245 s each on 4 vCPUs (AMD EPYC).", "search over shapes, conformers and spins, with the learned potential OrbMol-v2 (29 atoms): 115 s on 16 vCPUs (AMD EPYC).", "ωB97X-D3(BJ) relaxations and vibrations, and single points in four functionals, in PySCF (29 atoms): 2,543 s on 16 vCPUs (AMD EPYC).", "search for a reaction's path, with the learned potential OrbMol-v2, 2 runs (34 atoms): 1,812 to 1,993 s each on 16 vCPUs (AMD EPYC).", "ωB97X-D3(BJ) saddle search and vibrations, and single points in four functionals, in PySCF (34 atoms): 3,859 s on 32 vCPUs (AMD EPYC).", "ωB97X-D3(BJ) relaxation of a complex, its vibrations, and single points in four functionals, in PySCF (34 atoms): 5,343 s on 32 vCPUs (AMD EPYC)."]}